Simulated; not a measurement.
{"material": "P-4m2 AlGaAs₂(001) [zincblende (100)] on Cmc2₁ SrBi₂Ta₂O₉(100)", "family": "junctions of semiconductors and insulators", "design": {"substrate": "SrBi2Ta2O9", "film": "AlGaAs2", "fit": 1}, "method": "One abrupt interface between two stoichiometric slabs in vacuum, at 0 K, with the film strained to the substrate. Indices are on the axes of each space group's standard setting. Each crystal was relaxed beforehand in r²SCAN+rVV10 in VASP. The learned potential PET-MAD ranked its faces and endings, and with D3 chose the arrangement, and but for magnetic metals and some other magnets set the film's thinning and inner displacements and each slab's far face, which DFT holds as they are. r²SCAN+rVV10 in our DFT code (PAW, 480 eV, dipole correction) relaxed up to 6 Å on each side of the interface, and the same atoms of each slab alone, for up to three pairs of endings. The values are those of the pair with the highest work of separation less the cost of its two cuts, which is the potential's less what the bare slabs gain in DFT. A further search with PET-MAD and D3 then tried AlGaAs₂(001) with endings that keep alternate atoms of a plane, as on a chessboard. Its best pair of endings was relaxed in the same way, with its next if that was within 0.5 J/m², unless the potential put them over 1.5 J/m² behind the first search's best. They're ranked against single points of the first search's leading pair on that build, whose relaxed bare substrate they use where they share it. In that ranking the cuts' costs are from the bare slabs' DFT energies, with the potential's allowance for one face of a slab having relaxed more than the other. Any lead of under 0.4 J/m² then counts as a tie, as does one against a further pair that rests on the cost of a slab whose two faces are unlike. Band edges are those of the unstrained bulk crystals in HSE06, plus any spin–orbit shift, lined up by the atoms' potentials in each slab's middle, and followed to the interface along any field there. The spin–orbit shifts of SrBi₂Ta₂O₉ are HSE06's own, on that build. They're how far the whole zone's edges move, against the mean potential, when the coupling is turned on. The spin–orbit shifts of AlGaAs₂ are from r²SCAN in VASP.", "check_against_measurements": {"summary": "The valence offsets were compared with published measurements on 103 pairs, whatever face was measured, and the conduction offsets on 40, many of them derived from measured gaps. They were 0.91 and 0.93 eV off (root mean square). Half of the valence offsets were within 0.38 eV, but 19 missed by over 1 eV, and the worst by 3.9 eV. Sorted afterwards, those with a face that is said to be made neutral by a partly filled plane, or with a warning of a field, did no better than predicting no change, and those with a gap of over 6 eV were about 1.2 eV off. The work and the dipole are unchecked. About a fifth of the library was added after this comparison: most of its magnets, ordered alloys and semimetals, every crystal of over 24 atoms, and those with Pr, Nd or a noble gas.", "properties": {"valence offset": {"bar": "missed, with a mean error in a change of 0.92 eV, against a bar of 0.35 and 1.76 for predicting no change", "least_change_taken_as_resolved": "0.95 eV"}, "conduction offset": {"bar": "missed, with a mean error in a change of 0.70 eV, against a bar of 0.35 and 1.42 for predicting no change", "least_change_taken_as_resolved": "0.95 eV"}}}, "known_limit": "Our DFT code often warns that a k-mesh, which is shifted off Γ, lacks the crystal's symmetry. For 107 bulk crystals with that warning, the HSE06 gaps were within 0.1 eV of VASP's. Its effect on the slabs is untested.", "warnings": ["Under this face, AlGaAs₂'s ordered cell has planes with unlike shares of Ga and Al, where a random alloy's are alike. So its bare levels and the values belong to this ordering and ending, and needn't be the alloy's.", "Only those faces of SrBi₂Ta₂O₉ that have small cells were tried, so it may have one of lower energy.", "AlGaAs₂ is a small ordered cell, which stands for a crystal whose mixed atoms are usually disordered. Its gap and band edges may differ from a random one's by a few tenths of an eV.", "Nothing tests how far the two crystals would react in time, or whether this interface could be grown. Other faces, endings or oxygen contents can give very different values."], "caution": "Some of these results are doubtful; see the notes after them.", "substrate": {"formula": "SrBi2Ta2O9", "space_group": "Cmc2_1", "lattice_lengths_A": [24.755, 5.533, 5.518], "face": "(100)", "cells_in_the_ending": 1, "outer_planes_before_relaxing": "O₂, Bi₂ at 1.3 Å, O₂ at 2.3 Å (the cut goes through a plane of O₄, and leaves it partly filled, with O₂)", "on_the_relaxed_bare_face": "each element's outermost atom lies at a depth of 0.0 Å for O, 1.1 Å for Bi, 4.2 Å for Ta and 6.3 Å for Sr", "hse06_gap_eV": 3.74, "r2scan_rvv10_gap_without_spin_orbit_coupling_eV": 2.91, "spin_orbit_coupling_included": true, "bare_ionisation_energy_eV": null, "bare_electron_affinity_eV": null}, "film": {"formula": "AlGaAs2", "space_group": "P-4m2", "lattice_lengths_A": [3.996, 3.996, 5.672], "face": "(001)", "cells_in_the_ending": 2, "outer_planes_before_relaxing": "As, Al₂ at 1.4 Å, As₂ at 2.8 Å", "on_the_relaxed_bare_face": "each element's outermost atom lies at a depth of 0.0 Å for As, 1.8 Å for Al and 4.6 Å for Ga", "note": "The lattice lengths are the unstrained crystal's, and the bare levels the strained film's.", "hse06_gap_eV": 1.75, "r2scan_rvv10_gap_without_spin_orbit_coupling_eV": 1.46, "spin_orbit_coupling_included": true, "bare_ionisation_energy_eV": null, "bare_electron_affinity_eV": null}, "fit": "2 cells of AlGaAs₂(001) on 1 of SrBi₂Ta₂O₉(100), in 30.5 Å² and 88 atoms; the film is strained by −2.1% and −2.4% in the plane and +2.1% along its normal", "values": {"valence_offset_eV": 2.87, "conduction_offset_eV": 0.87, "work_of_separation_J_per_m2": null, "shortest_distance_across_A": 1.75, "interface_dipole_eV": null, "alignment": "staggered (type II), with the lower conduction edge in SrBi₂Ta₂O₉ and the higher valence edge in AlGaAs₂"}, "standard_errors": {}, "definitions": {"valence_offset_eV": "The film's valence edge less the substrate's.", "conduction_offset_eV": "The film's conduction edge less the substrate's.", "work_of_separation_J_per_m2": "The energy to part the interface into two relaxed slabs, with the film still strained.", "shortest_distance_across_A": "The shortest distance between an atom of the substrate and one of the film.", "interface_dipole_eV": "How far joining raises the film's levels against the substrate's, from where a common vacuum level puts them."}, "search": ["SrBi₂Ta₂O₉ ends, before relaxing and in one cell of its face, in O₂, Bi₂ at 1.3 Å, O₂ at 2.3 Å (the cut goes through a plane of O₄, and leaves it partly filled, with O₂)", "AlGaAs₂(001) is made neutral by a partly filled outer plane, and ends, before relaxing and in 2 cells of its face, in As, Al₂ at 1.4 Å, As₂ at 2.8 Å", "AlGaAs₂'s indices are on its ordered cell's axes, and its (001) is the (100) face of its parent zincblende"], "other_endings": null, "bonding": "shortest distance across 1.75 Å (Al–O, the film's atom first); contacts within 1.17 times their covalent radii and 0.7 Å of both atoms' shortest: Al–O 9.8 per nm² at 1.75–1.82 Å, As–Bi 6.6 per nm² at 2.71–2.74 Å", "structure": {"cell_A": [[5.518, 0.0, 0.0], [0.0, 5.533, 0.0], [0.0, 0.0, 64.0]], "symbols": "O O Bi Bi O O Ta Ta O O O O Sr Sr O O O O O O Ta Ta O O Bi Bi O O O O Bi Bi O O Ta Ta O O O O Sr Sr O O O O Ta Ta O O O O Bi Bi O O As Ga Ga As As Al Al As As Ga Ga As As Al Al As As Ga Ga As As Al Al As As Ga Ga As As Al Al As", "substrate_atoms": 56, "positions_from_the_learned_potential_A": [[1.39, 0.34, 7.61], [4.15, 5.21, 7.61], [5.3, 0.95, 8.72], [2.54, 4.6, 8.7], [2.87, 0.78, 10.02], [0.11, 4.76, 10.02], [2.83, 1.35, 11.82], [0.07, 4.18, 11.82], [4.29, 2.71, 11.76], [1.53, 2.82, 11.76], [1.44, 0.04, 12.28], [4.2, 5.49, 12.28], [2.79, 4.14, 13.9], [0.03, 1.39, 13.9], [0.13, 3.92, 13.9], [2.89, 1.61, 13.9], [4.17, 5.45, 15.61], [1.41, 0.08, 15.61], [1.6, 2.88, 16.0], [4.36, 2.65, 16.0], [0.07, 4.16, 16.0], [2.83, 1.37, 16.0], [0.15, 4.5, 17.84], [2.91, 1.03, 17.84], [2.55, 4.32, 18.84], [5.3, 1.22, 18.84], [1.3, 2.82, 20.05], [4.06, 2.71, 20.05], [4.06, 5.48, 20.12], [1.3, 0.05, 20.12], [5.3, 3.98, 21.33], [2.55, 1.55, 21.33], [2.91, 3.8, 22.32], [0.15, 1.73, 22.32], [2.83, 4.14, 24.17], [0.07, 1.39, 24.17], [4.36, 5.42, 24.17], [1.6, 0.12, 24.17], [1.41, 2.85, 24.56], [4.17, 2.68, 24.56], [2.79, 1.37, 26.27], [0.03, 4.16, 26.27], [0.13, 1.16, 26.27], [2.89, 4.38, 26.27], [4.2, 2.72, 28.01], [1.44, 2.82, 27.99], [0.05, 1.38, 28.3], [2.83, 4.15, 28.4], [1.54, 0.07, 28.39], [4.3, 5.48, 28.24], [0.06, 1.6, 30.23], [2.96, 3.95, 30.25], [1.5, 0.67, 31.54], [4.21, 2.82, 31.81], [3.01, 2.07, 33.89], [0.83, 2.4, 32.61], [2.72, 1.99, 56.39], [1.71, 0.92, 54.58], [3.79, 3.0, 54.58], [5.51, 1.96, 53.21], [2.75, 4.73, 53.21], [1.36, 3.36, 51.75], [4.15, 0.56, 51.75], [2.75, 1.96, 50.31], [5.51, 4.73, 50.31], [1.38, 0.58, 48.86], [4.14, 3.34, 48.86], [5.51, 1.96, 47.41], [2.76, 4.73, 47.41], [1.37, 3.34, 45.97], [4.13, 0.58, 45.97], [2.75, 1.96, 44.52], [5.51, 4.73, 44.52], [1.38, 0.58, 43.07], [4.14, 3.34, 43.07], [5.51, 1.96, 41.62], [2.76, 4.73, 41.62], [1.37, 3.34, 40.17], [4.13, 0.58, 40.17], [2.78, 1.97, 38.72], [5.5, 4.72, 38.76], [1.39, 0.52, 37.32], [4.12, 3.41, 37.25], [0.08, 1.99, 35.95], [2.64, 4.66, 35.77], [1.47, 2.97, 34.18], [3.94, 0.84, 34.7], [5.26, 4.95, 33.17]], "relaxed_positions_A": [[1.39, 0.34, 7.61], [4.15, 5.21, 7.61], [5.3, 0.95, 8.72], [2.54, 4.6, 8.7], [2.87, 0.78, 10.02], [0.11, 4.76, 10.02], [2.83, 1.35, 11.82], [0.07, 4.18, 11.82], [4.29, 2.71, 11.76], [1.53, 2.82, 11.76], [1.44, 0.04, 12.28], [4.2, 5.49, 12.28], [2.79, 4.14, 13.9], [0.03, 1.39, 13.9], [0.13, 3.92, 13.9], [2.89, 1.61, 13.9], [4.17, 5.45, 15.61], [1.41, 0.08, 15.61], [1.6, 2.88, 16.0], [4.36, 2.65, 16.0], [0.07, 4.16, 16.0], [2.83, 1.37, 16.0], [0.15, 4.5, 17.84], [2.91, 1.03, 17.84], [2.55, 4.32, 18.84], [5.3, 1.22, 18.84], [1.3, 2.82, 20.05], [4.06, 2.71, 20.05], [4.06, 5.48, 20.12], [1.3, 0.05, 20.12], [5.3, 3.98, 21.33], [2.55, 1.55, 21.33], [2.91, 3.8, 22.32], [0.15, 1.73, 22.32], [2.83, 4.14, 24.17], [0.07, 1.39, 24.17], [4.36, 5.42, 24.17], [1.6, 0.12, 24.17], [1.41, 2.85, 24.56], [4.17, 2.68, 24.56], [2.79, 1.37, 26.27], [0.03, 4.16, 26.27], [0.13, 1.16, 26.27], [2.89, 4.38, 26.27], [4.2, 2.73, 28.0], [1.44, 2.81, 28.0], [0.05, 1.39, 28.3], [2.83, 4.14, 28.42], [1.53, 0.06, 28.38], [4.28, 5.48, 28.25], [0.06, 1.59, 30.23], [2.96, 3.93, 30.26], [1.5, 0.71, 31.56], [4.21, 2.84, 31.88], [2.98, 2.11, 33.89], [0.86, 2.49, 32.57], [2.71, 2.03, 56.42], [1.7, 0.95, 54.62], [3.78, 3.03, 54.61], [5.5, 1.99, 53.24], [2.74, 4.76, 53.24], [1.35, 3.39, 51.78], [4.14, 0.6, 51.78], [2.74, 1.99, 50.34], [5.5, 4.76, 50.34], [1.37, 0.61, 48.89], [4.13, 3.37, 48.89], [5.5, 1.99, 47.44], [2.75, 4.76, 47.44], [1.36, 3.38, 46.0], [4.12, 0.61, 46.0], [2.74, 1.99, 44.55], [5.5, 4.76, 44.55], [1.37, 0.61, 43.1], [4.13, 3.37, 43.1], [5.5, 1.99, 41.65], [2.75, 4.76, 41.65], [1.36, 3.38, 40.2], [4.12, 0.61, 40.2], [2.76, 2.0, 38.74], [5.49, 4.76, 38.78], [1.37, 0.57, 37.34], [4.11, 3.44, 37.29], [0.06, 2.04, 35.95], [2.62, 4.68, 35.8], [1.46, 3.04, 34.2], [3.9, 0.88, 34.73], [5.25, 5.0, 33.2]], "largest_force_eV_per_A": 0.034}, "notes_on_the_results": {"warnings": ["SrBi₂Ta₂O₉'s bare levels, and so the dipole, are those of its partly filled plane, and may be far from a real surface's. So may the line-up, where the crystals hardly bond.", "The slab of AlGaAs₂ carries a field, by which its levels are put 0.16 eV higher at the interface than in its middle. The values are less sure for that.", "Alone, the slab of AlGaAs₂ has states deep in its gap, as a face that isn't fully reconstructed does. Its bare levels, the dipole and the work may therefore be far from a real surface's, and so may the line-up where the crystals hardly bond.", "The joined cell has rearranged, moving an atom of O in SrBi₂Ta₂O₉ by 1.9 Å, and another search could end elsewhere.", "The crystals have begun to react or mix, and the values include that. These atoms have lost at least half of their shortest bonds to their own crystal, and are bonded to the other: 1 O of SrBi₂Ta₂O₉ (from Bi to Al).", "The comparison with measurements was made on an earlier build than this pair's runs, and wasn't repeated on theirs.", "The comparison with measurements had no search of the whole zone, and took every spin–orbit shift from r²SCAN, so it doesn't test how the edges of SrBi₂Ta₂O₉ are found here."], "why_null": "Values of bare_ionisation_energy_eV, bare_electron_affinity_eV, interface_dipole_eV, other_endings and work_of_separation_J_per_m2 that aren't known to be sound are left out."}, "run_times": ["structure search with the learned potential PET-MAD and D3 (88 atoms): 249 s on 16 vCPUs (AMD EPYC).", "r²SCAN+rVV10 potentials and edges of a bulk crystal in our DFT code, 2 runs (4 to 28 atoms): 7 to 16 s each on 16 vCPUs (AMD EPYC, Intel Xeon).", "HSE06 band edges of a bulk crystal in our DFT code (28 atoms): 33 s on 60 vCPUs (AMD EPYC).", "HSE06 band edges of a bulk crystal in our DFT code (4 atoms): 9 s on 16 vCPUs (AMD EPYC).", "r²SCAN+rVV10 relaxation of a slab in our DFT code, 3 runs (32 to 88 atoms): 45 to 242 s each on 16 vCPUs (AMD EPYC).", "r²SCAN+rVV10 single point of a slab in our DFT code, 3 runs (32 to 88 atoms): 12 to 91 s each on 16 vCPUs (AMD EPYC, Intel Xeon).", "structure search with the learned potential PET-MAD and D3 (88 atoms): 416 s on 16 vCPUs (AMD EPYC).", "r²SCAN+rVV10 single point of a slab in our DFT code, 3 runs (88 atoms): 195 to 767 s each on 16 vCPUs (Intel Xeon).", "r²SCAN+rVV10 single point of a slab in our DFT code, 4 runs (32 to 56 atoms): 28 to 81 s each on 8 vCPUs (AMD EPYC, Intel Xeon).", "potentials and band edges of a bulk crystal in our DFT code, in r²SCAN+rVV10, 2 runs (4 to 28 atoms): 7 to 16 s each on 16 vCPUs (AMD EPYC, Intel Xeon).", "r²SCAN+rVV10 relaxation of a slab in our DFT code, 2 runs (88 atoms): 365 to 882 s each on 16 vCPUs (Intel Xeon).", "r²SCAN+rVV10 relaxation of a slab in our DFT code, 2 runs (32 atoms): 55 to 61 s each on 8 vCPUs (AMD EPYC).", "energies of bare slabs, with their faces cut and relaxed, in the learned potential PET-MAD with D3, 2 runs (32 atoms): 18 to 26 s each on 4 vCPUs (AMD EPYC).", "HSE06 band edges of SrBi₂Ta₂O₉, at listed points and over the zone, in our DFT code (28 atoms): 77 s on 16 vCPUs (AMD EPYC).", "HSE06 band edges of SrBi₂Ta₂O₉ over the zone, without and with spin–orbit coupling, each started from r²SCAN, in our DFT code (28 atoms): 733 s on 16 vCPUs (Intel Xeon).", "HSE06 band edges of AlGaAs₂, at listed points and over the zone, in our DFT code (4 atoms): 11 s on 16 vCPUs (AMD EPYC)."]}